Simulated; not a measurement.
{"material": "amorphous As₅₄Se₃₄Te₁₂", "family": "chalcogenide glasses", "design": {"Ge": 0, "As": 54, "Sb": 0, "Si": 0, "Ga": 0, "chalcogens": {"Se": 74, "Te": 26}}, "nominal_atomic_percent": {"As": 54, "Se": 34.04, "Te": 11.96}, "method": "One small cell of this glass, which a learned potential quenched from the melt. r²SCAN-D3 in the DFT code relaxed the atoms without spin, in a cell whose volume the potential had set, and HSE06 was run on the result. A gap lies between a cell's highest filled and lowest empty levels at Γ. The gap without tail states leaves about four orbitals per hundred atoms out of each band. The formation energy is from the elements' crystals, with no correction. The quench is many orders of magnitude faster than any real melt's, and the glass has no hydrogen or pores, so a deposited film may be denser or lighter. This composition may crystallise or unmix when it is really melted. In tests r²SCAN-D3 lowered the potential's resting cells by 20 to 75 meV/atom, so the potential's structures are approximate.", "check_against_measurements": "None of these values has been checked against measurements.", "atoms_in_the_cell": {"As": 44, "Se": 28, "Te": 10}, "shows_crystalline_order": false, "formation_energy_ev_per_atom": 0.032, "r2scan_gap_ev": 1.079, "r2scan_gap_without_tail_states_ev": 1.504, "hse06_gap_ev": 1.479, "hse06_gap_without_tail_states_ev": 1.923, "relaxation": {"converged": true, "steps": 21, "energy_change_ev": -2.249, "largest_force_left_ev_per_angstrom": 0.056}, "structure_from_the_learned_potential": {"cubic_cell_side_angstrom": 13.531, "positions_angstrom": {"As": [[8.669, 8.977, 4.265], [8.091, 12.227, 8.65], [7.582, 3.902, 3.985], [10.036, 6.558, 9.816], [5.874, 5.036, 6.957], [6.649, 0.022, 11.653], [9.1, 11.154, 1.717], [10.254, 1.143, 12.175], [1.593, 12.177, 3.251], [6.663, 12.647, 6.675], [13.514, 9.623, 4.822], [12.504, 9.98, 2.514], [8.747, 1.241, 1.797], [10.183, 8.986, 2.23], [12.962, 8.724, 12.581], [0.379, 8.269, 1.331], [7.331, 5.622, 12.381], [9.629, 8.5, 11.373], [3.782, 9.221, 2.717], [1.393, 12.068, 8.481], [8.688, 2.954, 10.152], [1.567, 4.086, 4.671], [6.227, 8.037, 9.243], [10.965, 7.289, 13.066], [6.891, 8.504, 6.864], [8.106, 2.218, 7.758], [10.637, 12.428, 3.21], [13.503, 5.94, 5.285], [2.815, 0.389, 1.868], [10.152, 10.441, 5.607], [0.032, 2.495, 3.555], [7.218, 10.78, 3.313], [12.82, 0.174, 5.838], [4.209, 4.83, 10.271], [2.455, 2.92, 13.076], [1.872, 5.557, 10.849], [12.18, 11.739, 10.785], [4.436, 6.528, 8.42], [6.049, 13.371, 0.551], [7.868, 5.315, 9.985], [12.943, 2.037, 7.546], [4.739, 5.897, 4.874], [13.244, 3.888, 1.506], [11.296, 3.275, 4.239]], "Se": [[11.577, 3.769, 6.566], [4.829, 11.172, 7.278], [12.662, 12.042, 7.639], [11.93, 10.85, 13.086], [5.976, 1.097, 7.889], [1.415, 7.702, 4.444], [6.81, 2.433, 11.558], [12.266, 0.611, 11.037], [5.987, 9.524, 1.679], [9.679, 0.371, 7.894], [4.802, 8.195, 5.566], [2.241, 9.72, 0.84], [11.643, 8.537, 5.815], [11.321, 5.467, 11.515], [4.954, 6.05, 12.18], [0.904, 3.415, 11.285], [8.79, 3.642, 1.898], [1.051, 11.643, 10.829], [6.505, 5.905, 3.236], [1.623, 13.493, 5.308], [7.625, 8.026, 12.549], [3.656, 11.235, 4.033], [7.897, 6.307, 6.77], [3.831, 12.549, 0.153], [1.953, 4.643, 1.232], [1.064, 1.111, 0.395], [9.022, 0.476, 4.073], [8.932, 12.696, 11.892]], "Te": [[5.402, 2.382, 1.052], [13.341, 8.312, 8.986], [5.261, 10.473, 9.701], [11.903, 5.671, 3.077], [9.41, 9.999, 8.134], [1.84, 2.956, 7.043], [5.482, 2.258, 3.795], [11.293, 0.702, 1.23], [2.012, 9.533, 7.9], [0.821, 5.786, 8.424]]}}, "structure_relaxed_by_dft": {"cubic_cell_side_angstrom": 13.531, "positions_angstrom": {"As": [[8.852, 8.191, 3.503], [7.758, 12.611, 8.989], [7.37, 3.825, 4.379], [9.919, 6.003, 9.979], [6.108, 5.645, 7.108], [6.618, 13.315, 12.053], [9.062, 11.22, 1.845], [10.293, 1.355, 12.592], [1.482, 12.111, 3.106], [6.589, 12.779, 6.796], [13.317, 9.607, 4.637], [12.456, 9.856, 2.26], [8.862, 0.929, 2.422], [10.207, 9.045, 1.592], [12.847, 8.516, 12.449], [0.405, 8.2, 1.118], [7.054, 5.613, 12.657], [9.697, 8.071, 11.432], [3.735, 9.025, 2.444], [1.27, 12.183, 8.129], [8.233, 2.779, 10.443], [1.888, 4.281, 4.414], [6.017, 8.463, 9.331], [11.014, 6.926, 13.18], [7.014, 9.256, 7.218], [8.292, 2.473, 7.923], [10.457, 11.629, 3.828], [0.071, 5.905, 5.037], [2.768, 0.406, 1.922], [9.587, 9.725, 5.269], [0.479, 2.47, 3.519], [7.224, 10.079, 3.137], [13.043, 0.27, 5.661], [4.218, 5.172, 10.004], [2.68, 3.046, 12.898], [1.809, 5.561, 10.672], [12.057, 11.839, 10.615], [4.345, 6.973, 8.279], [6.106, 13.479, 0.948], [7.591, 5.16, 10.287], [13.5, 2.039, 7.397], [4.846, 6.277, 5.039], [13.422, 3.489, 1.342], [11.671, 3.041, 4.199]], "Se": [[11.829, 3.546, 6.579], [4.564, 11.725, 7.539], [12.483, 12.223, 7.402], [11.965, 10.765, 12.813], [6.103, 1.603, 7.335], [1.36, 7.76, 4.324], [6.1, 2.016, 11.216], [12.205, 0.664, 11.328], [5.801, 9.532, 1.262], [9.571, 0.468, 8.116], [5.241, 8.587, 5.143], [2.215, 9.728, 0.636], [11.594, 8.579, 5.947], [11.444, 5.076, 11.61], [4.686, 6.008, 12.244], [1.305, 3.21, 10.888], [8.904, 3.369, 2.579], [0.918, 11.754, 10.518], [6.346, 5.642, 3.22], [1.811, 13.254, 5.251], [7.585, 7.964, 12.48], [3.407, 10.918, 3.931], [8.046, 7.075, 7.016], [3.899, 12.621, 0.301], [1.869, 4.809, 0.836], [1.195, 1.261, 0.233], [9.353, 0.142, 4.658], [8.976, 12.929, 12.053]], "Te": [[5.535, 2.463, 1.239], [0.548, 8.701, 9.446], [4.829, 10.707, 9.888], [11.987, 5.435, 2.974], [9.01, 10.36, 8.895], [2.229, 3.201, 6.79], [5.546, 1.951, 3.974], [11.306, 0.693, 1.452], [1.91, 9.783, 7.274], [0.583, 6.099, 8.439]]}}, "run_times": ["a learned potential's quench at 0.5 K/ps in LAMMPS, 4 melts to a run, 4 runs (400 atoms): 4,706 to 7,000 s each on 4 vCPUs (AMD EPYC, Intel Xeon).", "a learned potential's quench of 6 small cells in LAMMPS (82 atoms): 233 s on 4 vCPUs (AMD EPYC).", "r²SCAN-D3 relaxation, 6 runs (80 to 82 atoms): 232 to 353 s each on 16 vCPUs (AMD EPYC, Intel Xeon).", "r²SCAN-D3 single point, 6 runs (80 to 82 atoms): 9 to 39 s each on 16 vCPUs (AMD EPYC, Intel Xeon).", "HSE06 single point, 6 runs (80 to 82 atoms): 39 to 99 s each on 16 vCPUs (AMD EPYC, Intel Xeon)."]}